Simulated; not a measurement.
{"material": "Fm-3m CoSi₂(110) on Pnna SnWO₄(010)", "family": "metals on semiconductors and insulators", "design": {"substrate": "SnWO4", "film": "CoSi2", "fit": 1}, "method": "One abrupt interface between two stoichiometric slabs in vacuum, at 0 K, with the film strained to the substrate. Indices are on the axes of each space group's standard setting. Each crystal was relaxed beforehand in r²SCAN+rVV10 in VASP. The learned potential PET-MAD ranked its faces and endings, and with D3 chose the arrangement, and but for magnetic metals and some other magnets set the film's thinning and inner displacements and each slab's far face, which DFT holds as they are. r²SCAN+rVV10 in our DFT code (PAW, 480 eV, dipole correction) relaxed up to 6 Å on each side of the interface, and the same atoms of each slab alone, for up to three pairs of endings. The values are those of the pair with the highest work of separation less the cost of its two cuts, which is the potential's less what the bare slabs gain in DFT. Band edges are those of the unstrained bulk crystals in HSE06, plus any spin–orbit shift from r²SCAN in VASP, lined up by the atoms' potentials in each slab's middle, and followed to the interface along any field there.", "check_against_measurements": {"summary": "The barriers were compared with published measurements on 249 pairs, whatever face was measured and with a pair's two barriers related by its measured gap, and were 0.45 eV off for electrons and 0.53 for holes (root mean square), with the largest misses on wide gaps. Their differences between two substrates under one metal beat predicting none, though for electrons only narrowly without the gaps of over 5 eV, but those between two metals on one substrate didn't: they were 0.44 eV off against 0.38, though 70% of those measured at 0.2 eV or more had the right sign. The works were compared with those of 62 pairs, mostly from liquid drops on ceramics or glass and then raised by 28% (the median by which the solid metals' calculated surface energies exceed their liquids' measured surface tensions), and were 0.76 J/m² too high on average, most of all on nitrides, SiC and diamond, and their differences were worse than predicting none (1.04 against 0.54 J/m²). The dipole is unchecked. Where two metals' barriers were calculated to differ by 0.65 eV or more, the measured difference was typically a third of that, so a ranking of metals is the calculation's, and may not hold in real contacts. The 25 electron barriers that were calculated at 0.6 eV or less, with 1.5 eV or more for holes, were 0.5 eV too low on average. About a fifth of the library was added after this comparison: most of its magnets, ordered alloys and semimetals, every crystal of over 24 atoms, and those with Pr, Nd or a noble gas. Eleven electron barriers with those metals, seven of them Cr's, were then 0.77 eV off, or 0.43 without Cr on BN, which was 2.2 eV too low. Three more were stopped unfinished.", "properties": {"electron barrier": {"bar": "missed, with an error in a change of substrate of 0.63 eV, against a bar of 0.40 and 1.31 for predicting no change", "least_change_taken_as_resolved": "0.65 eV"}, "hole barrier": {"bar": "missed, with an error in a change of substrate of 0.80 eV, against a bar of 0.40 and 1.71 for predicting no change", "least_change_taken_as_resolved": "0.8 eV"}}, "failed": {"a barrier's change between two metals on one substrate": "an error of 0.44 eV, against a bar of 0.40 and 0.38 for predicting no change", "work of separation": "an error in a change of 1.04 J/m², against a bar of 0.45 and 0.54 for predicting no change"}}, "known_limit": "Against measurements of liquid metals on crystals with a gap, this method's works of separation did worse than predicting no change. They are those of ideal, clean faces, and can be many times the measured ones, above all on diamond, SiC and nitrides.", "warnings": ["Nothing tests how far the two crystals would react in time, or whether this interface could be grown. Other faces, endings or oxygen contents can give very different values."], "caution": "Some of these results are doubtful; see the notes after them.", "substrate": {"formula": "SnWO4", "space_group": "Pnna", "lattice_lengths_A": [5.564, 11.667, 4.98], "face": "(010)", "cells_in_the_ending": 1, "outer_planes_before_relaxing": "Sn, O₂ at 1.2 Å, O₂ at 2.4 Å, W₂ at 2.9 Å (the cut goes through a plane of Sn₂, and leaves it partly filled, with Sn)", "on_the_relaxed_bare_face": "each element's outermost atom lies at a depth of 0.0 Å for Sn, 0.8 Å for O and 2.5 Å for W", "hse06_gap_eV": 1.78, "r2scan_rvv10_gap_without_spin_orbit_coupling_eV": 1.25, "spin_orbit_coupling_included": true, "bare_ionisation_energy_eV": 5.54, "bare_electron_affinity_eV": 3.76}, "film": {"formula": "CoSi2", "space_group": "Fm-3m", "lattice_lengths_A": [5.308, 5.308, 5.308], "face": "(110)", "cells_in_the_ending": 1, "outer_planes_before_relaxing": "CoSi₂, CoSi₂ at 1.9 Å", "on_the_relaxed_bare_face": "each element's outermost atom lies at a depth of 0.0 Å for Co and 0.1 Å for Si", "note": "The lattice lengths are the unstrained crystal's, and the bare levels the strained film's.", "bare_work_function_eV": 4.98}, "fit": "4 cells of CoSi₂(110) on 3 of SnWO₄(010), with [001] along [100], in 83.1 Å² and 228 atoms; the film is strained by +4.8% and −0.5% in the plane and −2.6% along its normal", "values": {"electron_barrier_eV": 0.22, "hole_barrier_eV": 1.56, "work_of_separation_J_per_m2": 0.63, "shortest_distance_across_A": 2.41, "interface_dipole_eV": 0.99}, "standard_errors": {"electron_barrier_eV": 0.2, "hole_barrier_eV": 0.2, "interface_dipole_eV": 0.2}, "definitions": {"electron_barrier_eV": "The substrate's conduction edge less the Fermi level.", "hole_barrier_eV": "The Fermi level less the substrate's valence edge.", "work_of_separation_J_per_m2": "The energy to part the interface into two relaxed slabs, with the film still strained.", "shortest_distance_across_A": "The shortest distance between an atom of the substrate and one of the film.", "interface_dipole_eV": "How far joining raises the film's levels against the substrate's, from where a common vacuum level puts them.", "standard_errors": "Rough allowances for tied endings, a field in a slab, charge in r²SCAN's bands or a semimetal's gap on the k-mesh. They aren't statistical, and leave out the method's own error."}, "search": ["the learned potential PET-MAD, with D3's dispersion, relaxed 32 placings, and has a work of separation of 0.62 J/m² for this one", "SnWO₄ ends, before relaxing and in one cell of its face, in Sn, O₂ at 1.2 Å, O₂ at 2.4 Å, W₂ at 2.9 Å (the cut goes through a plane of Sn₂, and leaves it partly filled, with Sn)", "CoSi₂ ends, before relaxing and in one cell of its face, in CoSi₂, CoSi₂ at 1.9 Å"], "other_endings": [], "bonding": "shortest distance across 2.41 Å (Co–Sn, the film's atom first); contacts within 1.17 times their covalent radii and 0.7 Å of both atoms' shortest: Co–Sn 3.6 per nm² at 2.41–2.54 Å, Si–Sn 1.2 per nm² at 2.86 Å", "structure": {"cell_A": [[0.0, 5.564, 0.0], [-14.939, 0.0, 0.0], [0.0, 0.0, 50.4]], "symbols": "Sn O O O O W W O O O O Sn Sn O O O O W W O O O O Sn Sn O O O O W W O O O O Sn Sn O O O O W W O O O O Sn Sn O O O O W W O O O O Sn Sn O O O O W W O O O O Sn Sn O O O O W W O O O O Sn Sn O O O O W W O O O O Sn Sn O O O O W W O O O O Sn Sn O O O O W W O O O O Sn Sn O O O O W W O O O O Sn Sn O O O O W W O O O O Sn Co Si Si Co Si Si Co Si Si Co Si Si Co Si Si Co Si Si Co Si Si Co Si Si Co Si Si Co Si Si Co Si Si Co Si Si Co Si Si Co Si Si Co Si Si Co Si Si Co Si Si Co Si Si Co Si Si Co Si Si Co Si Si Co Si Si Co Si Si Co Si Si Co Si Si Co Si Si Co Si Si Co Si Si", "substrate_atoms": 144, "positions_from_the_learned_potential_A": [[-6.2, 3.9, 7.32], [-9.49, 4.72, 8.22], [-5.58, 2.09, 8.17], [-7.64, 0.75, 9.31], [-7.21, 3.66, 9.26], [-6.26, 1.72, 9.84], [-8.73, 4.56, 9.88], [-10.12, 0.43, 10.42], [-4.72, 3.18, 10.45], [-7.97, 5.02, 11.57], [-6.98, 2.25, 11.51], [-6.37, 4.17, 12.74], [-8.57, 1.39, 12.74], [-6.98, 0.55, 13.96], [-7.96, 3.33, 13.96], [-4.98, 4.86, 15.1], [-9.96, 2.08, 15.1], [-8.71, 3.68, 15.66], [-6.22, 0.89, 15.66], [-7.47, 4.86, 16.21], [-7.47, 2.08, 16.21], [-5.47, 0.55, 17.36], [-9.47, 3.33, 17.36], [-6.08, 4.17, 18.57], [-8.86, 1.39, 18.57], [-9.47, 5.01, 19.79], [-5.47, 2.23, 19.79], [-7.47, 0.7, 20.93], [-7.47, 3.48, 20.93], [-6.22, 1.89, 21.49], [-8.71, 4.67, 21.49], [-9.96, 0.7, 22.05], [-4.98, 3.48, 22.05], [-7.96, 5.01, 23.19], [-6.98, 2.23, 23.19], [-6.37, 4.17, 24.41], [-8.57, 1.39, 24.41], [-7.0, 0.62, 25.75], [-7.91, 3.33, 25.75], [-4.84, 5.16, 26.86], [-10.18, 2.39, 26.73], [-8.67, 3.89, 27.35], [-6.22, 1.02, 27.43], [-7.33, 4.86, 28.01], [-7.72, 1.95, 28.17], [-5.3, 0.88, 29.06], [-9.52, 3.56, 28.96], [-9.05, 1.81, 29.85], [-1.22, 3.9, 7.32], [-4.51, 4.72, 8.22], [-0.6, 2.09, 8.17], [-2.66, 0.75, 9.31], [-2.23, 3.66, 9.26], [-1.28, 1.72, 9.84], [-3.75, 4.56, 9.88], [-5.14, 0.43, 10.42], [-14.68, 3.18, 10.45], [-2.99, 5.02, 11.57], [-2.0, 2.25, 11.51], [-1.39, 4.17, 12.74], [-3.59, 1.39, 12.74], [-2.0, 0.55, 13.96], [-2.98, 3.33, 13.96], [-0.0, 4.86, 15.1], [-4.98, 2.08, 15.1], [-3.73, 3.68, 15.66], [-1.24, 0.89, 15.66], [-2.49, 4.86, 16.21], [-2.49, 2.08, 16.21], [-0.49, 0.55, 17.36], [-4.49, 3.33, 17.36], [-1.1, 4.17, 18.57], [-3.88, 1.39, 18.57], [-4.49, 5.01, 19.79], [-0.49, 2.23, 19.79], [-2.49, 0.7, 20.93], [-2.49, 3.48, 20.93], [-1.24, 1.89, 21.49], [-3.73, 4.67, 21.49], [-4.98, 0.7, 22.05], [-0.0, 3.48, 22.05], [-2.98, 5.01, 23.19], [-2.0, 2.23, 23.19], [-1.39, 4.17, 24.41], [-3.59, 1.39, 24.41], [-1.97, 0.57, 25.55], [-3.02, 3.35, 25.66], [-14.75, 5.14, 26.66], [-5.26, 2.41, 26.86], [-3.69, 3.86, 27.35], [-1.2, 1.0, 27.22], [-2.29, 4.85, 27.82], [-2.68, 1.93, 27.86], [-0.4, 0.8, 28.87], [-4.22, 3.47, 29.06], [-3.56, 1.65, 29.81], [-11.18, 3.9, 7.32], [-14.47, 4.72, 8.22], [-10.56, 2.09, 8.17], [-12.62, 0.75, 9.31], [-12.19, 3.66, 9.26], [-11.24, 1.72, 9.84], [-13.71, 4.56, 9.88], [-0.17, 0.43, 10.42], [-9.7, 3.18, 10.45], [-12.95, 5.02, 11.57], [-11.96, 2.25, 11.51], [-11.35, 4.17, 12.74], [-13.55, 1.39, 12.74], [-11.96, 0.55, 13.96], [-12.94, 3.33, 13.96], [-9.96, 4.86, 15.1], [-14.94, 2.08, 15.1], [-13.69, 3.68, 15.66], [-11.2, 0.89, 15.66], [-12.45, 4.86, 16.21], [-12.45, 2.08, 16.21], [-10.45, 0.55, 17.36], [-14.45, 3.33, 17.36], [-11.06, 4.17, 18.57], [-13.84, 1.39, 18.57], [-14.45, 5.01, 19.79], [-10.45, 2.23, 19.79], [-12.45, 0.7, 20.93], [-12.45, 3.48, 20.93], [-11.2, 1.89, 21.49], [-13.69, 4.67, 21.49], [-14.94, 0.7, 22.05], [-9.96, 3.48, 22.05], [-12.94, 5.01, 23.19], [-11.96, 2.23, 23.19], [-11.35, 4.17, 24.41], [-13.55, 1.39, 24.41], [-11.94, 0.55, 25.57], [-12.91, 3.31, 25.64], [-9.75, 5.18, 26.7], [-0.22, 2.38, 26.68], [-13.66, 3.85, 27.28], [-11.19, 1.01, 27.23], [-12.29, 4.85, 27.82], [-12.68, 1.95, 27.91], [-10.48, 0.75, 28.9], [-14.35, 3.5, 28.95], [-13.76, 1.71, 29.73], [-9.73, 1.36, 43.08], [-11.59, 2.62, 43.04], [-11.6, 0.09, 43.04], [-11.6, 4.14, 41.34], [-9.73, 5.51, 41.31], [-9.73, 2.77, 41.31], [-9.73, 1.35, 39.48], [-11.6, 2.73, 39.48], [-11.6, 5.55, 39.47], [-11.59, 4.13, 37.66], [-9.73, 5.5, 37.66], [-9.73, 2.77, 37.66], [-9.77, 1.35, 35.85], [-11.61, 2.75, 35.82], [-11.61, 5.53, 35.82], [-11.58, 4.14, 33.92], [-9.68, 5.53, 34.01], [-9.68, 2.75, 34.02], [-9.59, 1.36, 32.18], [-11.51, 2.62, 32.27], [-11.52, 0.09, 32.25], [-13.46, 1.36, 43.08], [-0.39, 2.62, 43.04], [-0.39, 0.09, 43.04], [-0.39, 4.14, 41.34], [-13.46, 5.51, 41.31], [-13.46, 2.77, 41.31], [-13.46, 1.35, 39.48], [-0.39, 2.73, 39.48], [-0.39, 5.55, 39.47], [-0.39, 4.13, 37.66], [-13.46, 5.5, 37.66], [-13.46, 2.77, 37.66], [-13.47, 1.35, 35.81], [-0.38, 2.76, 35.81], [-0.38, 5.52, 35.81], [-0.43, 4.14, 33.9], [-13.47, 5.53, 33.94], [-13.47, 2.75, 33.95], [-13.45, 1.35, 32.08], [-0.48, 2.62, 32.22], [-0.47, 0.08, 32.21], [-2.26, 1.36, 43.08], [-4.13, 2.62, 43.04], [-4.13, 0.09, 43.04], [-4.13, 4.14, 41.34], [-2.26, 5.51, 41.31], [-2.26, 2.77, 41.31], [-2.26, 1.35, 39.48], [-4.13, 2.73, 39.48], [-4.13, 5.55, 39.47], [-4.12, 4.13, 37.66], [-2.26, 5.5, 37.66], [-2.26, 2.77, 37.66], [-2.22, 1.35, 35.83], [-4.11, 2.66, 35.9], [-4.11, 0.05, 35.9], [-4.11, 4.14, 34.18], [-2.3, 0.0, 33.97], [-2.3, 2.71, 33.98], [-2.42, 1.35, 32.04], [-4.23, 2.89, 32.3], [-4.22, 5.38, 32.26], [-5.99, 1.36, 43.08], [-7.86, 2.62, 43.04], [-7.86, 0.09, 43.04], [-7.86, 4.14, 41.34], [-5.99, 5.51, 41.31], [-5.99, 2.77, 41.31], [-5.99, 1.35, 39.48], [-7.86, 2.73, 39.48], [-7.86, 5.55, 39.47], [-7.86, 4.13, 37.66], [-5.99, 5.5, 37.66], [-5.99, 2.77, 37.66], [-5.99, 1.35, 35.87], [-7.87, 2.66, 35.9], [-7.87, 0.05, 35.9], [-7.84, 4.14, 34.18], [-5.98, 5.53, 34.06], [-5.98, 2.74, 34.08], [-5.99, 1.36, 32.26], [-7.74, 2.89, 32.28], [-7.77, 5.4, 32.25]], "relaxed_positions_A": [[-6.2, 3.9, 7.32], [-9.49, 4.72, 8.22], [-5.58, 2.09, 8.17], [-7.64, 0.75, 9.31], [-7.21, 3.66, 9.26], [-6.26, 1.72, 9.84], [-8.73, 4.56, 9.88], [-10.12, 0.43, 10.42], [-4.72, 3.18, 10.45], [-7.97, 5.02, 11.57], [-6.98, 2.25, 11.51], [-6.37, 4.17, 12.74], [-8.57, 1.39, 12.74], [-6.98, 0.55, 13.96], [-7.96, 3.33, 13.96], [-4.98, 4.86, 15.1], [-9.96, 2.08, 15.1], [-8.71, 3.68, 15.66], [-6.22, 0.89, 15.66], [-7.47, 4.86, 16.21], [-7.47, 2.08, 16.21], [-5.47, 0.55, 17.36], [-9.47, 3.33, 17.36], [-6.08, 4.17, 18.57], [-8.86, 1.39, 18.57], [-9.47, 5.01, 19.79], [-5.47, 2.23, 19.79], [-7.47, 0.7, 20.93], [-7.47, 3.48, 20.93], [-6.22, 1.89, 21.49], [-8.71, 4.67, 21.49], [-9.96, 0.7, 22.05], [-4.98, 3.48, 22.05], [-7.96, 5.01, 23.19], [-6.98, 2.23, 23.19], [-6.37, 4.17, 24.41], [-8.57, 1.39, 24.41], [-7.0, 0.58, 25.7], [-7.91, 3.3, 25.72], [-4.87, 5.13, 26.82], [-10.2, 2.37, 26.68], [-8.68, 3.88, 27.33], [-6.22, 1.02, 27.39], [-7.35, 4.86, 27.99], [-7.73, 1.95, 28.11], [-5.31, 0.88, 29.0], [-9.53, 3.52, 28.92], [-9.04, 1.78, 29.85], [-1.22, 3.9, 7.32], [-4.51, 4.72, 8.22], [-0.6, 2.09, 8.17], [-2.66, 0.75, 9.31], [-2.23, 3.66, 9.26], [-1.28, 1.72, 9.84], [-3.75, 4.56, 9.88], [-5.14, 0.43, 10.42], [-14.68, 3.18, 10.45], [-2.99, 5.02, 11.57], [-2.0, 2.25, 11.51], [-1.39, 4.17, 12.74], [-3.59, 1.39, 12.74], [-2.0, 0.55, 13.96], [-2.98, 3.33, 13.96], [-0.0, 4.86, 15.1], [-4.98, 2.08, 15.1], [-3.73, 3.68, 15.66], [-1.24, 0.89, 15.66], [-2.49, 4.86, 16.21], [-2.49, 2.08, 16.21], [-0.49, 0.55, 17.36], [-4.49, 3.33, 17.36], [-1.1, 4.17, 18.57], [-3.88, 1.39, 18.57], [-4.49, 5.01, 19.79], [-0.49, 2.23, 19.79], [-2.49, 0.7, 20.93], [-2.49, 3.48, 20.93], [-1.24, 1.89, 21.49], [-3.73, 4.67, 21.49], [-4.98, 0.7, 22.05], [-0.0, 3.48, 22.05], [-2.98, 5.01, 23.19], [-2.0, 2.23, 23.19], [-1.39, 4.17, 24.41], [-3.59, 1.39, 24.41], [-1.97, 0.54, 25.53], [-3.0, 3.32, 25.64], [-14.77, 5.12, 26.65], [-5.28, 2.4, 26.79], [-3.7, 3.84, 27.32], [-1.21, 0.99, 27.21], [-2.32, 4.85, 27.82], [-2.69, 1.91, 27.83], [-0.42, 0.81, 28.86], [-4.25, 3.43, 29.02], [-3.57, 1.63, 29.82], [-11.18, 3.9, 7.32], [-14.47, 4.72, 8.22], [-10.56, 2.09, 8.17], [-12.62, 0.75, 9.31], [-12.19, 3.66, 9.26], [-11.24, 1.72, 9.84], [-13.71, 4.56, 9.88], [-0.17, 0.43, 10.42], [-9.7, 3.18, 10.45], [-12.95, 5.02, 11.57], [-11.96, 2.25, 11.51], [-11.35, 4.17, 12.74], [-13.55, 1.39, 12.74], [-11.96, 0.55, 13.96], [-12.94, 3.33, 13.96], [-9.96, 4.86, 15.1], [-14.94, 2.08, 15.1], [-13.69, 3.68, 15.66], [-11.2, 0.89, 15.66], [-12.45, 4.86, 16.21], [-12.45, 2.08, 16.21], [-10.45, 0.55, 17.36], [-14.45, 3.33, 17.36], [-11.06, 4.17, 18.57], [-13.84, 1.39, 18.57], [-14.45, 5.01, 19.79], [-10.45, 2.23, 19.79], [-12.45, 0.7, 20.93], [-12.45, 3.48, 20.93], [-11.2, 1.89, 21.49], [-13.69, 4.67, 21.49], [-14.94, 0.7, 22.05], [-9.96, 3.48, 22.05], [-12.94, 5.01, 23.19], [-11.96, 2.23, 23.19], [-11.35, 4.17, 24.41], [-13.55, 1.39, 24.41], [-11.96, 0.52, 25.55], [-12.9, 3.28, 25.64], [-9.78, 5.16, 26.68], [-0.23, 2.37, 26.65], [-13.67, 3.83, 27.27], [-11.2, 1.0, 27.21], [-12.31, 4.83, 27.82], [-12.7, 1.92, 27.89], [-10.49, 0.74, 28.87], [-14.36, 3.47, 28.93], [-13.76, 1.68, 29.75], [-9.72, 1.37, 43.12], [-11.58, 2.63, 43.08], [-11.58, 0.11, 43.08], [-11.58, 4.15, 41.38], [-9.72, 5.52, 41.35], [-9.72, 2.78, 41.35], [-9.72, 1.37, 39.53], [-11.58, 2.74, 39.52], [-11.58, 5.56, 39.52], [-11.58, 4.15, 37.71], [-9.72, 5.52, 37.71], [-9.72, 2.78, 37.71], [-9.73, 1.37, 35.87], [-11.59, 2.75, 35.85], [-11.59, 5.55, 35.85], [-11.56, 4.15, 33.94], [-9.65, 5.54, 34.03], [-9.65, 2.76, 34.04], [-9.58, 1.38, 32.17], [-11.5, 2.62, 32.3], [-11.5, 0.1, 32.27], [-13.45, 1.37, 43.12], [-0.38, 2.63, 43.08], [-0.38, 0.11, 43.08], [-0.38, 4.15, 41.38], [-13.45, 5.52, 41.35], [-13.45, 2.78, 41.35], [-13.45, 1.37, 39.53], [-0.38, 2.74, 39.52], [-0.38, 5.56, 39.52], [-0.38, 4.15, 37.71], [-13.45, 5.52, 37.71], [-13.45, 2.78, 37.71], [-13.46, 1.37, 35.83], [-0.38, 2.76, 35.85], [-0.38, 5.54, 35.84], [-0.42, 4.15, 33.92], [-13.46, 5.53, 33.99], [-13.46, 2.77, 33.99], [-13.44, 1.37, 32.11], [-0.46, 2.64, 32.27], [-0.45, 0.08, 32.25], [-2.25, 1.37, 43.12], [-4.11, 2.63, 43.08], [-4.12, 0.11, 43.08], [-4.11, 4.15, 41.38], [-2.25, 5.52, 41.35], [-2.25, 2.78, 41.35], [-2.25, 1.37, 39.53], [-4.11, 2.74, 39.52], [-4.11, 5.56, 39.52], [-4.11, 4.15, 37.71], [-2.25, 5.52, 37.71], [-2.25, 2.78, 37.71], [-2.23, 1.37, 35.85], [-4.11, 2.71, 35.92], [-4.11, 0.03, 35.92], [-4.11, 4.15, 34.16], [-2.31, 0.01, 33.99], [-2.31, 2.72, 34.0], [-2.37, 1.37, 32.04], [-4.25, 2.9, 32.3], [-4.23, 5.4, 32.26], [-5.98, 1.37, 43.12], [-7.85, 2.63, 43.08], [-7.85, 0.11, 43.08], [-7.85, 4.15, 41.38], [-5.98, 5.52, 41.35], [-5.98, 2.78, 41.35], [-5.98, 1.37, 39.53], [-7.85, 2.74, 39.52], [-7.85, 5.56, 39.52], [-7.85, 4.15, 37.71], [-5.98, 5.52, 37.71], [-5.98, 2.78, 37.71], [-5.97, 1.37, 35.93], [-7.85, 2.7, 35.92], [-7.85, 0.04, 35.92], [-7.83, 4.16, 34.17], [-5.98, 5.55, 34.11], [-5.98, 2.75, 34.13], [-5.98, 1.37, 32.29], [-7.7, 2.9, 32.29], [-7.73, 5.41, 32.25]], "largest_force_eV_per_A": 0.031}, "notes_on_the_results": {"warnings": ["SnWO₄'s bare levels, and so the dipole, are those of its partly filled plane, and may be far from a real surface's. So may the line-up, where the crystals hardly bond.", "The Fermi level has reached r²SCAN's own conduction band, whose carriers hold it back, so the barriers are less sure. The edges are read just behind the relaxed atoms."]}, "run_times": ["structure search with the learned potential PET-MAD and D3 (228 atoms): 529 s on 16 vCPUs (AMD EPYC).", "r²SCAN+rVV10 potentials and edges of a bulk crystal in our DFT code (24 atoms): 9 s on 16 vCPUs (AMD EPYC).", "HSE06 band edges of a bulk crystal in our DFT code (24 atoms): 11 s on 60 vCPUs (AMD EPYC).", "r²SCAN+rVV10 relaxation of a slab in our DFT code, 3 runs (84 to 228 atoms): 133 to 1,556 s each on 16 vCPUs (AMD EPYC, Intel Xeon).", "r²SCAN+rVV10 single point of a slab in our DFT code, 3 runs (84 to 228 atoms): 63 to 1,178 s each on 16 vCPUs (AMD EPYC, Intel Xeon)."]}